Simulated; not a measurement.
{"formula": "SrSiF6", "space_group": "R-3", "property": "lattice thermal conductivity", "of": {"temperature_K": 300}, "method": {"name": "harmonic phonons by finite displacements in r²SCAN", "program": "Our DFT code for the forces and phonopy 4.13 for the interpolation, with our own scripts for the force constants and sums", "known_error": "In our tests of r²SCAN, 11 of 136 crystals with a measured structure had an imaginary mode, and in 7 crystals whose lowest mode was at 20i to 73i cm⁻¹, VASP's lay within 9 cm⁻¹ of it."}, "notes": ["Wavevectors q are in the reciprocal axes of the conventional cell.", "The remaining notes are on the crystal's structure and ground state.", "The gap of a halide in r²SCAN is typically 25 to 35% too narrow, by our tests."], "caution": "Some of these results are doubtful; see the notes after them.", "values": {"conductivity_W_per_m_K": null}, "structure": {"cell": {"a": 5.164, "c": 14.247}, "sites": [["Si", "3a", 0, 0, 0], ["Sr", "3b", 0, 0, 0.5], ["F", "18f", -0.0807, 0.306, 0.2645]], "relaxed_in": "r²SCAN", "starting_structure": "a guess, made by putting other elements into a known structure and scaling its cell"}, "ground_state": {"method": "r²SCAN", "program": "our DFT code", "energy_above_hull_meV_per_atom": 31, "magnetic_order": "none"}, "notes_on_the_results": {"notes": ["No conductivity was calculated, since the Boltzmann equation needs every phonon to be real.", "There are imaginary modes at 1 of the 4 wavevectors that were calculated. The lowest calculated mode is 30i cm⁻¹ at q = (1/2, 0, 1/2). It has 75% of its kinetic energy on F and 25% on Sr. F moves furthest. So the crystal would distort at 0 K, unless zero-point motion prevents it. Heat can make such a structure stable, which harmonic phonons can't show.", "The remaining notes are on the crystal's structure and ground state.", "The crystal's relaxation moved far from the starting structure.", "The crystal lies 31 meV per atom above another structure of this formula, one built by analogy with a form of BaSiF₆, in space group R-3m."]}, "run_times": {"this_property": ["Our DFT code, r²SCAN single point, 43 runs: from 6 s (8 atoms, 128 k-points) to 22 s (16 atoms, 64 k-points) on 4 vCPUs, summing to 8.8 min.", "Our DFT code, r²SCAN DFPT permittivity and Born charges with their ground state (8 atoms, 98 k-points, further k-points of its own for the field's response): 7 s on 16 vCPUs (AMD EPYC).", "phonopy, phonon spectrum and thermal properties from given force constants (8 atoms): 4 s on 4 vCPUs (AMD EPYC).", "phonopy, phonon density of states from given force constants (8 atoms): 3 s on 4 vCPUs (AMD EPYC).", "Together these used 38 vCPU-minutes."]}}